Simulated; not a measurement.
{"formula": "Bi2CmTiNbO9", "space_group": "P2_1", "property": "orbital make-up of the electronic states", "method": {"name": "r²SCAN, with Löwdin's projections of the states", "program": "our DFT code", "known_error": "In our tests on 61 crystals, our DFT code and VASP agreed within 0.05 eV on a centre and 1 point on a share nine times in ten, but another choice of orbitals often changes a share by 10 to 60% of itself, and typically moves a centre by 0.1 eV, or by 0.3 for an early metal's d and 0.7 for a metal's p."}, "notes": ["Our DFT code projects the states on free atoms' orbitals, made orthogonal by Löwdin's method, and our own script averages over energy, so counts and shares are approximate.", "A shell's centre is the mean energy of the middle 80% of its filled states, over all its element's atoms, and its marks are the means around their 10% and 90% points. Its count includes its share of the bonds, so a formally empty shell has one too.", "What a shell has below the lowest energy that is counted, as in the 2s bands of N, O and F, is left out, so its count can be short.", "Energies are from the valence-band top, and states are counted down to −12 eV, or −17 for Bi 6s. A shell may have gaps between its marks, so its centre is a mean and needn't be a level. Weight in a distant band can pull a mark far out, and the centre too.", "In reality the 5f states of Cm are much changed by spin–orbit coupling and by correlation, which are left out, so their figures are only a rough guide.", "The shares of the highest filled and the lowest empty state are means over any states that are degenerate with them. Those within 0.3 eV can differ, since a flatter band nearby can outweigh that state.", "The rest of the states lies in shells that aren't named, such as most elements' outer s, or in no orbital, as between the atoms. Most metals' empty p shells aren't projected on, so their neighbours' counts and shares take in part of that weight.", "The d shell of Cm is wide enough to take in part of the neighbours' states, so its weight in the filled states can be too high.", "These states are calculated without spin–orbit coupling, which would split Bi 6p.", "The remaining notes are on the crystal's structure and ground state.", "Nearly all the compounds of Cm from which the hull is built are copies of like elements' compounds, so a missing competing phase is likelier than usual.", "With spin–orbit coupling a gap in r²SCAN is usually too narrow, so it needn't be nearer the real one than the gap without.", "r²SCAN can choose the wrong magnetic order, or give one to a crystal that really has none."], "structure": {"cell": {"a": 5.411, "b": 5.449, "c": 12.856, "beta": 101.75}, "sites": [["Bi", "2a", 0.0226, 0.0094, 0.1016], ["Bi", "2a", 0.4265, 1, 0.8975], ["Cm", "2a", 0.2446, 0.0432, 0.4999], ["Ti", "2a", 0.3336, 0.5731, 0.6709], ["Nb", "2a", 0.1751, 0.5767, 0.3294], ["O", "2a", 0.0266, 0.8129, 0.6237], ["O", "2a", 0.0231, 0.582, 0.1865], ["O", "2a", 0.0949, 0.3139, 0.6243], ["O", "2a", 0.2367, 0.78, 0.9988], ["O", "2a", 0.2623, 0.2805, 0.999], ["O", "2a", 0.3285, 0.5904, 0.8095], ["O", "2a", 0.3276, 0.6103, 0.4991], ["O", "2a", 0.367, 0.892, 0.3284], ["O", "2a", 0.4691, 0.3887, 0.3286]], "relaxed_in": "r²SCAN", "starting_structure": "a guess, made by putting other elements into another crystal's structure, with its cell estimated from like compounds, by learned potentials and a fit to DFT's volumes"}, "values": {"filled_shells": {"Bi 6s": {"electrons_per_atom": 1.8, "centre_eV": -8.4, "lower_mark_eV": -10.2, "upper_mark_eV": -1.3}, "Bi 6p": {"electrons_per_atom": 1.3, "centre_eV": -3.81, "lower_mark_eV": -5.3, "upper_mark_eV": -1.5}, "Cm 6d": {"electrons_per_atom": 1.1, "centre_eV": -3.41, "lower_mark_eV": -5.1, "upper_mark_eV": -1.3}, "Cm 5f": {"electrons_per_atom": 7.1, "centre_eV": -0.8, "lower_mark_eV": -2.2, "upper_mark_eV": -0.3}, "Ti 3d": {"electrons_per_atom": 2.0, "centre_eV": -3.57, "lower_mark_eV": -5.1, "upper_mark_eV": -1.7}, "Nb 4d": {"electrons_per_atom": 2.5, "centre_eV": -4.33, "lower_mark_eV": -5.3, "upper_mark_eV": -2.3}, "O 2p": {"electrons_per_atom": 4.9, "centre_eV": -2.85, "lower_mark_eV": -5.0, "upper_mark_eV": -1.1}}, "shares_within_0.3_eV_of_the_valence_band_top_percent": {"Cm 5f": 62, "O 2p": 33, "Cm 6d": 2, "the rest": 1}, "shares_within_0.3_eV_of_the_conduction_band_bottom_percent": {"Ti 3d": 52, "Nb 4d": 34, "O 2p": 9, "Cm 5f": 2, "Cm 6d": 1, "Bi 6p": 1, "the rest": 2}, "shares_of_the_highest_filled_state_percent": {"Cm 5f": 56, "O 2p": 40, "Cm 6d": 1, "Bi 6s": 1, "the rest": 1}, "shares_of_the_lowest_empty_state_percent": {"Ti 3d": 51, "Nb 4d": 35, "O 2p": 8, "Cm 6d": 2, "Bi 6p": 1, "Cm 5f": 1, "the rest": 1}}, "ground_state": {"method": "r²SCAN", "program": "our DFT code", "energy_above_hull_meV_per_atom": 0, "magnetic_order": "antiferromagnetic"}, "notes_on_the_results": {"notes": ["The remaining notes are on the crystal's structure and ground state.", "Without spin–orbit coupling, a wide gap in r²SCAN of an oxide of Bi is typically within about 10% of the measured edge of absorption."]}, "run_times": {"this_property": ["Our DFT code, r²SCAN single point with density of states (28 atoms, 75 k-points, 550-point k-mesh for the density of states, spin-polarised): 21 min on 16 vCPUs (Intel Xeon)."]}}